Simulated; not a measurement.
{"reaction": "WCl5 + AlI3 → WCl4I + AlClI2", "what": "Exchange of ligands in the gas: Cl on W changes places with I on the Al of AlI3.", "about": "One reaction of two uncharged molecules in the gas. The first is a precursor for atomic layer or chemical vapour deposition, a fragment of one or the product of its earlier exchanges, and the other a co-reactant, etchant, by-product or radical that it may meet. Such reactions run where doses overlap, and are only analogues of those on a surface. The reaction was listed by rule, so the same pair may react faster in another way, and its molecules may never have been made. Each is taken as a monomer, though some, such as BH3 and many of Al's, dimerise. Formulas show which atoms are joined, and no multiple bonds.", "method": {"program": "PySCF 2.15.1, in Gaussian basis sets with density fitting. Elements beyond Kr have scalar-relativistic core potentials, and lighter ones no relativity.", "search": "The learned potential OrbMol-v2 searched each molecule's shapes, conformers and spins. It sought the path from random guesses with the bonds half made, and by drawing the free molecules together, and followed each saddle down on both sides. Isomers of one complex are taken to interconvert freely.", "structures": "The lowest few forms of each molecule and the lowest path's saddles were relaxed in ωB97X-D3(BJ), in def2-TZVP with def2-SVP on C and H. So were that path's intermediates, and the reactants' complex and the deepest one where the potential binds them by over 34 kJ/mol, in one whole spin. That functional also gave the harmonic vibrations (by finite differences), the dipoles, the Mayer bond orders and the Hirshfeld charges, whose free atoms are spherical, spin-restricted Hartree–Fock ones.", "energies": "Single points on those structures in def2-TZVPD, with no counterpoise correction. ωB97M-V is the main method, and each molecule has the spin that is lowest in it. Open shells are unrestricted, and so is a singlet saddle, pair's complex or molecule with a partly filled d shell, where ωB97X-D3(BJ) finds that lower. Those states were tested for stability only in that functional, from which the others start. The d⁰ molecules of Cr, Ru and Os were tested too, unless a doubt says otherwise, but are taken as open shells only where all four functionals prefer that by 8 kJ/mol or more, since exact exchange favours it. Other singlet molecules are restricted and untested. r²SCAN has no exact exchange, and usually puts barriers too low. Spin–orbit coupling is left out, but for the levels of free O, OH and halogen atoms, which are from separate first-order PBE0 runs in our DFT code.", "CCSD(T)": "On restricted Hartree–Fock orbitals with a frozen core, in def2-TZVPP, plus MP2's change on going to def2-QZVPP. It isn't extrapolated to a complete basis. Transition metals' outer s and p shells, and the d shells of Ga to Br and In to I, are correlated in these valence bases with no counterpoise correction, which overbinds their saddles and complexes (by up to 26 kJ/mol, or 39%, in a few tests in MP2).", "thermal_terms": "Ideal gases at 1 bar, of rigid rotors with unscaled harmonic vibrations, each in one conformer. The entropy of modes under about 100 cm⁻¹ is damped by Grimme's formula. All the methods share these terms.", "rates": "Transition-state theory from the free reactants over each saddle, with Eckart's tunnelling. That is in series with their meeting, as hard spheres 5 Å across, and with the products' parting, by detailed balance with such a meeting (or for a single product, with its falling apart at kT/h). They're forward rates, in the limit of high pressure, with any complex in a steady state. An error of 10 kJ/mol changes one eightfold at 300 °C. The shared entropies' error can be tenfold too, and isn't in the spread."}, "known_errors": ["Against measurements on small molecules, ωB97M-V missed three of our five marks. Its reaction enthalpies are off by 7 kJ/mol on average (8%) in 27 cases with no transition metal, which passed, and by 20 (24%) in 14 with one, which missed. Its 16 rates of abstraction are off threefold on average, which passed. Its 12 other rates are off twentyfold, and their changes between like cases by 106%, which missed. The worst are its only two of transition metals: Ti(NMe2)4 with NH3 is ten million times too slow, for no known reason, and Fe(CO)4 with H2, which changes spin, 20,000 times too fast. Its 20 activation energies are off by 7 kJ/mol (42%), which missed. In that order CCSD(T), which lacks that Ti case, is off by 6%, 16%, elevenfold, eightfold and 21%. Four more cases have no calculated rate. Nearly all the rates are of silanes and germanes, and none is of Mo, W, Ru, Rh or Ir, nor of an exchange between centres, a silylation, an addition to an oxo or a transfer of O.", "In 47 random cases with a rate, most of them small, a separate search from other random starts gave one over ten times higher in 1 (2%), by 300,000 times, and over ten times lower in 2.", "DFT refines only the potential's lowest saddle for a stage, unless that fails. "], "molecules": {"WCl5": {"spin": "doublet", "reacting_bonds": ["W–Cl 2.30 Å, order 1.10"], "charges_e": ["W +0.51"], "dipole_D": 0.77, "symmetry_number": 6}, "AlI3": {"spin": "singlet", "reacting_bonds": ["Al–I 2.43 Å, order 1.29"], "charges_e": ["Al +0.35"], "dipole_D": 0.01, "symmetry_number": 6}, "WCl4I": {"spin": "doublet", "reacting_bonds": ["W–I 2.55 Å, order 1.29"], "charges_e": ["W +0.45"], "dipole_D": 0.39, "symmetry_number": 2}, "AlClI2": {"spin": "singlet", "reacting_bonds": ["Al–Cl 2.07 Å, order 1.26"], "charges_e": ["Al +0.41"], "dipole_D": 0.55, "symmetry_number": 2}}, "reaction_enthalpy_at_298_K_kJ_mol": {"ωB97M-V": -12.3, "PW6B95-D3(BJ)": -15.8, "PBE0-D3(BJ)": -12.7, "r²SCAN-D4": -13.3, "CCSD(T)": -19.5, "range": "7.2 kJ/mol, 49% of their mean size", "signs": "agree"}, "of_which_zero_point_kJ_mol": 0.2, "reaction_entropy_at_298_K_J_mol_K": 16.2, "ωB97M-V_reaction_free_energy_at_1_bar_kJ_mol": {"100 °C": -18.5, "200 °C": -20.3, "300 °C": -22.2, "400 °C": -24.1}, "paths": [{"whole_spin": "doublet", "tries": 64, "path": "The lowest found. A lower one may exist.", "stages": [{"no_barrier": "On the potential the free reactants can fall together into an intermediate with both the old and the new bonds with no barrier. ωB97X-D3(BJ) single points at 19 places on that approach, from +2 to -158 kJ/mol over those molecules in their lowest spins, show none over 4 kJ/mol, though one between two of them wouldn't show, and that functional and basis tend to bind more than ωB97M-V does."}, {"no_barrier": "On the potential the free products can fall together into an intermediate with both the old and the new bonds with no barrier. ωB97X-D3(BJ) single points at 23 places on that approach, from +4 to -130 kJ/mol over those molecules in their lowest spins, show none over 4 kJ/mol, though one between two of them wouldn't show, and that functional and basis tend to bind more than ωB97M-V does."}], "lowest_complexes_found": [{"what": "the products' complex", "enthalpy_over_the_free_reactants_at_298_K_kJ_mol": {"ωB97M-V": -113.2, "PW6B95-D3(BJ)": -124.8, "PBE0-D3(BJ)": -118.3, "r²SCAN-D4": -109.3, "range": "15.5 kJ/mol, 13% of their mean size", "signs": "agree"}, "entropy_at_298_K_J_mol_K": -181.7, "parting": ["W–Cl 2.52 Å, order 0.53", "Al–I 5.46 Å, order 0.00"], "forming": ["W–I 2.56 Å, order 1.33", "Al–Cl 2.24 Å, order 0.73"], "other_bonds_between_the_two": ["Cl–Al 2.23 Å, order 0.76"], "charge_on_the_first_reactants_atoms_e": 0.06, "spin_on_them": 0.89}, {"what": "an intermediate with both the old and the new bonds", "enthalpy_over_the_free_reactants_at_298_K_kJ_mol": {"ωB97M-V": -101.6, "PW6B95-D3(BJ)": -111.3, "PBE0-D3(BJ)": -106.9, "r²SCAN-D4": -91.5, "range": "19.8 kJ/mol, 19% of their mean size", "signs": "agree"}, "entropy_at_298_K_J_mol_K": -171.5, "parting": ["W–Cl 2.53 Å, order 0.52", "Al–I 2.59 Å, order 0.73"], "forming": ["W–I 2.81 Å, order 0.67", "Al–Cl 2.24 Å, order 0.75"], "charge_on_the_first_reactants_atoms_e": 0.06, "spin_on_them": 0.96}]}], "rates": {"no_saddle": "The methods enter only by the reaction's free energy, so their agreement says nothing of the rate's error.", "°C": [100, 200, 300, 400], "log10_rate_constant_cm3_per_molecule_and_s": {"hard spheres": [-9.8, -9.7, -9.7, -9.7]}, "ωB97M-V_log10_chance_per_collision": [0.0, 0.0, 0.0, 0.0], "ωB97M-V_limited_at_300_°C_by": "the reactants' meeting, so this is only a ceiling, and the need to line up can make the real rate far lower"}, "doubts": ["An open 5d shell has strong spin–orbit coupling, which is left out, and can move these energies by tens of kJ/mol."], "run_times": ["search over shapes, conformers and spins, with the learned potential OrbMol-v2, 4 runs (4 to 6 atoms): 13 to 28 s each on 4 vCPUs (AMD EPYC).", "ωB97X-D3(BJ) relaxations and vibrations, and single points in four functionals, in PySCF, 2 runs (6 atoms): 1,793 to 3,885 s each on 16 vCPUs (AMD EPYC).", "ωB97X-D3(BJ) relaxations and vibrations, and single points in four functionals, in PySCF, 2 runs (4 atoms): 91 to 127 s each on 8 vCPUs (AMD EPYC).", "search for a reaction's path, with the learned potential OrbMol-v2 (10 atoms): 263 s on 16 vCPUs (AMD EPYC).", "ωB97X-D3(BJ) single points along a path, in PySCF, 2 runs (10 atoms): 4,116 to 7,349 s each on 16 vCPUs (AMD EPYC).", "ωB97X-D3(BJ) relaxation of a complex, its vibrations, and single points in four functionals, in PySCF, 3 runs (10 atoms): 5,075 to 6,456 s each on 16 vCPUs (AMD EPYC, Intel Xeon).", "CCSD(T) in a triple-zeta basis, and MP2 in that and a quadruple-zeta one, in PySCF, 2 runs (6 atoms): 5,439 to 9,334 s each on 16 vCPUs (AMD EPYC).", "CCSD(T) in a triple-zeta basis, and MP2 in that and a quadruple-zeta one, in PySCF, 2 runs (4 atoms): 207 to 289 s each on 8 vCPUs (AMD EPYC)."]}